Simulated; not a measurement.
{"formula": "Cu3O4", "space_group": "P2_1/c", "property": "magnetic ground state among collinear orders", "method": {"name": "r²SCAN", "program": "dft", "known_error": "On oxides and halides that come out as metals without a U in our tests, it told rightly whether a magnet has a net moment or is an antiferromagnet in 25 of 44, and gave moments to 32 of 38 that have no magnetic order. Its competing phases and elements may have used one too. Put on one zero, their energies agreed within 0.13 meV per atom in nine of ten, but about one magnetic run in fifty ended in another state."}, "notes": ["The moments are spins alone, and a site's is that within a sphere whose radius is about 0.4 of its atom's shortest bond.", "A label such as Cu1 counts that element's sites, in the structure's order.", "The polarisation is averaged over about 0.1 eV.", "Without a U, r²SCAN can turn an insulating oxide or halide with moments into a metal.", "r²SCAN can give a metal moments that are too large, or that the real one lacks, and can choose the wrong order."], "caution": "Some of these results are doubtful; see the notes after them.", "structure": {"cell": {"a": 3.369, "b": 8.438, "c": 5.153, "beta": 104.47}, "sites": [["Cu", "2a", 0, 0, 0], ["Cu", "4e", 0.302, 0.1418, 0.5516], ["O", "4e", 0.0676, 0.1912, 0.8338], ["O", "4e", 0.4671, 0.0428, 0.2707]], "relaxed_in": "r²SCAN", "starting_structure": "a guess, made by putting other elements into another crystal's structure, and relaxing or resizing it with learned potentials"}, "values": {"magnetic_order": "ferromagnetic", "kind_of_order_is_decided_in_this_method": false, "net_moment_μB_per_formula_unit": 0.77, "magnetisation_T": 0.13, "site_moments_μB": {"Cu1": 0.1, "Cu2": 0.21, "O1": 0.04, "O2": 0.08}, "spin_polarisation_at_fermi_level_percent": 52, "list_of_orders": [{"order": "parallel spins", "energy_meV_per_magnetic_atom": 0}, {"order": "spins opposed in half of the Cu2–Cu2 pairs at 2.85 Å, half at 3.10 Å, half at 3.16 Å and half at 4.12 Å (0.2 μB on only half of the Cu)", "energy_meV_per_magnetic_atom": 3.4}, {"order": "spins opposed in none of the Cu2–Cu2 pairs at 2.85 Å, all at 3.10 Å, none at 3.16 Å and all at 4.12 Å", "energy_meV_per_magnetic_atom": 3.6}, {"order": "spins opposed in none of the Cu2–Cu2 pairs at 2.85 Å, none at 3.10 Å, all at 3.16 Å and all at 4.12 Å", "energy_meV_per_magnetic_atom": 8.9}]}, "ground_state": {"method": "r²SCAN", "program": "dft", "energy_above_hull_meV_per_atom": 0}, "notes_on_the_results": {"notes": ["By their coarse meshes of k-points, the list's energies can be several meV off.", "The magnetic order is undecided, since the lowest states are too close to rank with confidence. One of them has opposed spins and no net moment, and the values are for another.", "This is the lowest state found from 11 collinear starts. The list's distances and energies, per magnetic atom, are from rougher runs with fewer k-points, on the structure relaxed from parallel spins. With the two compared states relaxed and with the full k-points, the best other state (spins opposed in none of the pairs at 2.85 Å and all at 3.10 Å) lies 1.9 meV per magnetic atom higher. The list leaves out further states, from +8.9 up. The atoms that count as magnetic here are 2/3 of the Cu."]}}